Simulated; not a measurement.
{"material": "P6/mmm SrAg₅(0001) on Pbcm CaNb₂O₄(010)", "family": "metals on semiconductors and insulators", "design": {"substrate": "CaNb2O4", "film": "SrAg5", "fit": 1}, "method": "One abrupt interface between two stoichiometric slabs in vacuum, at 0 K, with the film strained to the substrate. Indices are on the axes of each space group's standard setting. Each crystal was relaxed beforehand in r²SCAN+rVV10 in VASP. The learned potential PET-MAD ranked its faces and endings, and with D3 chose the arrangement, and but for magnetic metals and some other magnets set the film's thinning and inner displacements and each slab's far face, which DFT holds as they are. r²SCAN+rVV10 in our DFT code (PAW, 480 eV, dipole correction) relaxed up to 6 Å on each side of the interface, and the same atoms of each slab alone, for up to three pairs of endings. The values are those of the pair with the highest work of separation less the cost of its two cuts, which is the potential's less what the bare slabs gain in DFT. Band edges are those of the unstrained bulk crystals in HSE06, plus any spin–orbit shift from r²SCAN in VASP, lined up by the atoms' potentials in each slab's middle, and followed to the interface along any field there.", "check_against_measurements": {"summary": "The barriers were compared with published measurements on 249 pairs, whatever face was measured and with a pair's two barriers related by its measured gap, and were 0.45 eV off for electrons and 0.53 for holes (root mean square), with the largest misses on wide gaps. Their differences between two substrates under one metal beat predicting none, though for electrons only narrowly without the gaps of over 5 eV, but those between two metals on one substrate didn't: they were 0.44 eV off against 0.38, though 70% of those measured at 0.2 eV or more had the right sign. The works were compared with those of 62 pairs, mostly from liquid drops on ceramics or glass and then raised by 28% (the median by which the solid metals' calculated surface energies exceed their liquids' measured surface tensions), and were 0.76 J/m² too high on average, most of all on nitrides, SiC and diamond, and their differences were worse than predicting none (1.04 against 0.54 J/m²). The dipole is unchecked. Where two metals' barriers were calculated to differ by 0.65 eV or more, the measured difference was typically a third of that, so a ranking of metals is the calculation's, and may not hold in real contacts. The 25 electron barriers that were calculated at 0.6 eV or less, with 1.5 eV or more for holes, were 0.5 eV too low on average. About a fifth of the library was added after this comparison: most of its magnets, ordered alloys and semimetals, every crystal of over 24 atoms, and those with Pr, Nd or a noble gas. Eleven electron barriers with those metals, seven of them Cr's, were then 0.77 eV off, or 0.43 without Cr on BN, which was 2.2 eV too low. Three more were stopped unfinished.", "properties": {"electron barrier": {"bar": "missed, with an error in a change of substrate of 0.63 eV, against a bar of 0.40 and 1.31 for predicting no change", "least_change_taken_as_resolved": "0.65 eV"}, "hole barrier": {"bar": "missed, with an error in a change of substrate of 0.80 eV, against a bar of 0.40 and 1.71 for predicting no change", "least_change_taken_as_resolved": "0.8 eV"}}, "failed": {"a barrier's change between two metals on one substrate": "an error of 0.44 eV, against a bar of 0.40 and 0.38 for predicting no change", "work of separation": "an error in a change of 1.04 J/m², against a bar of 0.45 and 0.54 for predicting no change"}}, "known_limit": "Against measurements of liquid metals on crystals with a gap, this method's works of separation did worse than predicting no change. They are those of ideal, clean faces, and can be many times the measured ones, above all on diamond, SiC and nitrides.", "warnings": ["Only those faces of CaNb₂O₄ that have small cells were tried, so it may have one of lower energy.", "Nothing tests how far the two crystals would react in time, or whether this interface could be grown. Other faces, endings or oxygen contents can give very different values."], "caution": "Some of these results are doubtful; see the notes after them.", "substrate": {"formula": "CaNb2O4", "space_group": "Pbcm", "lattice_lengths_A": [5.048, 11.88, 5.831], "face": "(010)", "cells_in_the_ending": 1, "outer_planes_before_relaxing": "Ca, O₄ at 1.7 Å, Nb₄ at 3.0 Å (the cut goes through a plane of Ca₂, and leaves it partly filled, with Ca)", "on_the_relaxed_bare_face": "each element's outermost atom lies at a depth of 0.0 Å for Ca, 1.5 Å for O and 2.7 Å for Nb", "hse06_gap_eV": 2.09, "r2scan_rvv10_gap_without_spin_orbit_coupling_eV": 1.5, "spin_orbit_coupling_included": true, "bare_ionisation_energy_eV": 2.47, "bare_electron_affinity_eV": 0.38}, "film": {"formula": "SrAg5", "space_group": "P6/mmm", "lattice_lengths_A": [5.697, 5.697, 4.548], "face": "(0001)", "cells_in_the_ending": 1, "outer_planes_before_relaxing": "Ag₃, SrAg₂ at 2.3 Å", "on_the_relaxed_bare_face": "each element's outermost atom lies at a depth of 0.0 Å for Ag and 2.1 Å for Sr", "note": "The lattice lengths are the unstrained crystal's, and the bare levels the strained film's.", "bare_work_function_eV": 4.14}, "fit": "2 cells of SrAg₅(0001) on 2 of CaNb₂O₄(010), with [11-20] along [001], in 58.9 Å² and 148 atoms; the film is strained by +2.4% and +2.3% in the plane and −1.8% along its normal", "values": {"electron_barrier_eV": 2.07, "hole_barrier_eV": 0.02, "work_of_separation_J_per_m2": 0.98, "shortest_distance_across_A": 2.95, "interface_dipole_eV": 1.69}, "standard_errors": {"work_of_separation_J_per_m2": 0.02, "electron_barrier_eV": 0.2, "hole_barrier_eV": 0.2, "interface_dipole_eV": 0.21, "shortest_distance_across_A": 0.01}, "definitions": {"electron_barrier_eV": "The substrate's conduction edge less the Fermi level.", "hole_barrier_eV": "The Fermi level less the substrate's valence edge.", "work_of_separation_J_per_m2": "The energy to part the interface into two relaxed slabs, with the film still strained.", "shortest_distance_across_A": "The shortest distance between an atom of the substrate and one of the film.", "interface_dipole_eV": "How far joining raises the film's levels against the substrate's, from where a common vacuum level puts them.", "standard_errors": "Rough allowances for tied endings, a field in a slab, charge in r²SCAN's bands or a semimetal's gap on the k-mesh. They aren't statistical, and leave out the method's own error."}, "search": ["the learned potential PET-MAD, with D3's dispersion, relaxed 32 placings of 4 pairs of endings, and has a work of separation of 1.23 J/m² for this one", "CaNb₂O₄ ends, before relaxing and in one cell of its face, in Ca, O₄ at 1.7 Å, Nb₄ at 3.0 Å (the cut goes through a plane of Ca₂, and leaves it partly filled, with Ca)", "SrAg₅ ends, before relaxing and in one cell of its face, in Ag₃, SrAg₂ at 2.3 Å"], "other_endings": ["in the same DFT with CaNb₂O₄ ending in Ca, O₄ at 1.6 Å, Nb₄ at 2.9 Å (the cut goes through a plane of Ca₂, and leaves it partly filled, with Ca), which ranks 0.00 J/m² behind: electron barrier 2.06 eV, hole barrier 0.04 eV, dipole +1.81 eV and work of separation 0.93 J/m², with a bare ionisation energy of 2.37 eV for CaNb₂O₄ and Ag–Ca nearest across (its joined cell's furthest atom, of Ag, moved 0.22 Å; less sure, for charge in r²SCAN's own bands and states deep in a bare slab's gap)", "in the same DFT with CaNb₂O₄ ending in Ca, O₄ at 1.6 Å, Nb₄ at 2.9 Å (the cut goes through a plane of Ca₂, and leaves it partly filled, with Ca) and SrAg₅ ending in SrAg₂, Ag₃ at 2.3 Å, which ranks 0.06 J/m² behind: electron barrier 2.06 eV, hole barrier 0.04 eV, dipole +1.29 eV and work of separation 0.88 J/m², with a bare ionisation energy of 2.37 eV for CaNb₂O₄, a bare work function of 3.62 eV for SrAg₅ and Ag–Ca nearest across (its joined cell's furthest atom, of Ag, moved 0.34 Å; less sure, for charge in r²SCAN's own bands and states deep in a bare slab's gap)", "another pair of endings ties with the first, in this ranking or in the potential's alone, so its values could have come first"], "bonding": "shortest distance across 2.95 Å (Ag–Ca, the film's atom first); contacts within 1.17 times their covalent radii and 0.7 Å of both atoms' shortest: Ag–Ca 10.2 per nm² at 2.95–3.50 Å", "structure": {"cell_A": [[0.0, 5.831, 0.0], [-10.097, 0.0, 0.0], [0.0, 0.0, 50.4]], "symbols": "Ca O O O O Nb Nb Nb Nb O O O O Ca Ca O O O O Nb Nb Nb Nb O O O O Ca Ca O O O O Nb Nb Nb Nb O O O O Ca Ca O O O O Nb Nb Nb Nb O O O O Ca Ca O O O O Nb Nb Nb Nb O O O O Ca Ca O O O O Nb Nb Nb Nb O O O O Ca Ca O O O O Nb Nb Nb Nb O O O O Ca Ca O O O O Nb Nb Nb Nb O O O O Ca Sr Ag Ag Ag Ag Ag Sr Ag Ag Ag Ag Ag Sr Ag Ag Ag Ag Ag Sr Ag Ag Ag Ag Ag Sr Ag Ag Ag Ag Ag Sr Ag Ag Ag Ag Ag", "substrate_atoms": 112, "positions_from_the_learned_potential_A": [[-0.81, 1.46, 6.77], [-5.03, 2.86, 8.29], [-5.03, 0.05, 8.28], [-2.47, 4.37, 8.27], [-2.45, 1.46, 8.28], [-0.81, 4.37, 9.5], [-3.32, 5.82, 9.53], [-3.32, 2.93, 9.53], [-0.82, 1.46, 9.66], [-2.47, 4.37, 10.81], [-2.52, 1.46, 10.86], [-5.01, 2.96, 10.9], [-5.0, 5.79, 10.9], [-4.08, 1.46, 12.48], [-0.97, 4.37, 12.56], [-0.04, 2.89, 14.16], [-0.04, 0.03, 14.16], [-2.56, 4.37, 14.18], [-2.59, 1.46, 14.22], [-4.24, 4.37, 15.45], [-1.74, 0.0, 15.49], [-1.74, 2.92, 15.49], [-4.24, 1.46, 15.53], [-2.59, 4.37, 16.76], [-2.56, 1.46, 16.8], [-0.04, 2.94, 16.82], [-0.04, 5.8, 16.82], [-0.97, 1.46, 18.42], [-4.08, 4.37, 18.5], [-5.01, 2.89, 20.1], [-5.01, 0.03, 20.1], [-2.49, 4.37, 20.12], [-2.46, 1.46, 20.16], [-0.8, 4.37, 21.39], [-3.31, 0.0, 21.43], [-3.31, 2.92, 21.43], [-0.8, 1.46, 21.47], [-2.46, 4.37, 22.7], [-2.49, 1.46, 22.74], [-5.01, 2.94, 22.76], [-5.01, 5.8, 22.76], [-4.08, 1.46, 24.36], [-0.97, 4.37, 24.44], [-0.04, 2.87, 26.01], [-0.04, 0.03, 26.01], [-2.54, 4.37, 26.05], [-2.58, 1.46, 26.1], [-4.23, 4.38, 27.26], [-1.73, 0.01, 27.38], [-1.74, 2.9, 27.37], [-4.24, 1.47, 27.42], [-2.6, 4.38, 28.61], [-2.56, 1.45, 28.62], [-0.03, 2.95, 28.6], [-0.01, 5.75, 28.61], [-4.19, 4.55, 30.25], [-5.86, 1.46, 6.77], [-10.08, 2.86, 8.29], [-10.08, 0.05, 8.28], [-7.52, 4.37, 8.27], [-7.5, 1.46, 8.28], [-5.86, 4.37, 9.5], [-8.37, 5.82, 9.53], [-8.37, 2.93, 9.53], [-5.87, 1.46, 9.66], [-7.51, 4.37, 10.81], [-7.56, 1.46, 10.86], [-10.05, 2.96, 10.9], [-10.05, 5.79, 10.9], [-9.13, 1.46, 12.48], [-6.01, 4.37, 12.56], [-5.09, 2.89, 14.16], [-5.09, 0.03, 14.16], [-7.61, 4.37, 14.18], [-7.64, 1.46, 14.22], [-9.29, 4.37, 15.45], [-6.79, 0.0, 15.49], [-6.79, 2.92, 15.49], [-9.29, 1.46, 15.53], [-7.64, 4.37, 16.76], [-7.61, 1.46, 16.8], [-5.09, 2.94, 16.82], [-5.09, 5.8, 16.82], [-6.01, 1.46, 18.42], [-9.13, 4.37, 18.5], [-10.06, 2.89, 20.1], [-10.06, 0.03, 20.1], [-7.54, 4.37, 20.12], [-7.51, 1.46, 20.16], [-5.85, 4.37, 21.39], [-8.36, 0.0, 21.43], [-8.36, 2.92, 21.43], [-5.85, 1.46, 21.47], [-7.51, 4.37, 22.7], [-7.54, 1.46, 22.74], [-10.06, 2.94, 22.76], [-10.06, 5.8, 22.76], [-9.13, 1.46, 24.36], [-6.01, 4.37, 24.44], [-5.09, 2.88, 26.01], [-5.09, 0.04, 26.01], [-7.59, 4.37, 26.05], [-7.63, 1.46, 26.1], [-9.28, 4.37, 27.26], [-6.78, 0.02, 27.38], [-6.78, 2.91, 27.38], [-9.28, 1.45, 27.42], [-7.66, 4.37, 28.61], [-7.61, 1.46, 28.62], [-5.06, 3.0, 28.61], [-5.08, 5.8, 28.6], [-9.25, 4.22, 30.25], [-4.09, 5.8, 43.39], [-0.73, 5.8, 43.63], [-2.4, 2.89, 43.63], [-1.57, 4.34, 41.37], [-9.14, 5.8, 41.38], [-1.57, 1.42, 41.37], [-4.09, 5.8, 39.13], [-0.72, 5.8, 39.13], [-2.4, 2.88, 39.13], [-1.57, 4.34, 36.87], [-9.14, 5.81, 36.87], [-1.56, 1.42, 36.94], [-4.09, 5.7, 34.59], [-0.81, 0.06, 34.66], [-2.32, 2.78, 34.67], [-1.59, 4.34, 32.46], [-9.13, 0.19, 32.58], [-1.56, 1.41, 32.27], [-9.14, 2.88, 43.39], [-5.78, 2.88, 43.63], [-7.45, 5.8, 43.63], [-6.61, 1.42, 41.37], [-4.09, 2.88, 41.38], [-6.62, 4.34, 41.37], [-9.14, 2.88, 39.13], [-5.77, 2.88, 39.13], [-7.45, 5.8, 39.13], [-6.62, 1.43, 36.94], [-4.09, 2.88, 36.87], [-6.61, 4.34, 36.88], [-9.14, 2.99, 34.59], [-5.85, 2.8, 34.66], [-7.37, 0.07, 34.67], [-6.61, 1.44, 32.28], [-4.08, 2.69, 32.56], [-6.62, 4.35, 32.46]], "relaxed_positions_A": [[-0.81, 1.46, 6.77], [-5.03, 2.86, 8.29], [-5.03, 0.05, 8.28], [-2.47, 4.37, 8.27], [-2.45, 1.46, 8.28], [-0.81, 4.37, 9.5], [-3.32, 5.82, 9.53], [-3.32, 2.93, 9.53], [-0.82, 1.46, 9.66], [-2.47, 4.37, 10.81], [-2.52, 1.46, 10.86], [-5.01, 2.96, 10.9], [-5.0, 5.79, 10.9], [-4.08, 1.46, 12.48], [-0.97, 4.37, 12.56], [-0.04, 2.89, 14.16], [-0.04, 0.03, 14.16], [-2.56, 4.37, 14.18], [-2.59, 1.46, 14.22], [-4.24, 4.37, 15.45], [-1.74, 0.0, 15.49], [-1.74, 2.92, 15.49], [-4.24, 1.46, 15.53], [-2.59, 4.37, 16.76], [-2.56, 1.46, 16.8], [-0.04, 2.94, 16.82], [-0.04, 5.8, 16.82], [-0.97, 1.46, 18.42], [-4.08, 4.37, 18.5], [-5.01, 2.89, 20.1], [-5.01, 0.03, 20.1], [-2.49, 4.37, 20.12], [-2.46, 1.46, 20.16], [-0.8, 4.37, 21.39], [-3.31, 0.0, 21.43], [-3.31, 2.92, 21.43], [-0.8, 1.46, 21.47], [-2.46, 4.37, 22.7], [-2.49, 1.46, 22.74], [-5.01, 2.94, 22.76], [-5.01, 5.8, 22.76], [-4.08, 1.46, 24.36], [-0.97, 4.37, 24.44], [-0.04, 2.87, 26.01], [-0.04, 0.03, 26.01], [-2.53, 4.37, 26.05], [-2.59, 1.46, 26.1], [-4.23, 4.38, 27.25], [-1.73, 0.01, 27.37], [-1.74, 2.9, 27.37], [-4.24, 1.47, 27.41], [-2.61, 4.38, 28.6], [-2.56, 1.45, 28.61], [-0.02, 2.96, 28.6], [-0.01, 5.74, 28.61], [-4.22, 4.5, 30.2], [-5.86, 1.46, 6.77], [-10.08, 2.86, 8.29], [-10.08, 0.05, 8.28], [-7.52, 4.37, 8.27], [-7.5, 1.46, 8.28], [-5.86, 4.37, 9.5], [-8.37, 5.82, 9.53], [-8.37, 2.93, 9.53], [-5.87, 1.46, 9.66], [-7.51, 4.37, 10.81], [-7.56, 1.46, 10.86], [-10.05, 2.96, 10.9], [-10.05, 5.79, 10.9], [-9.13, 1.46, 12.48], [-6.01, 4.37, 12.56], [-5.09, 2.89, 14.16], [-5.09, 0.03, 14.16], [-7.61, 4.37, 14.18], [-7.64, 1.46, 14.22], [-9.29, 4.37, 15.45], [-6.79, 0.0, 15.49], [-6.79, 2.92, 15.49], [-9.29, 1.46, 15.53], [-7.64, 4.37, 16.76], [-7.61, 1.46, 16.8], [-5.09, 2.94, 16.82], [-5.09, 5.8, 16.82], [-6.01, 1.46, 18.42], [-9.13, 4.37, 18.5], [-10.06, 2.89, 20.1], [-10.06, 0.03, 20.1], [-7.54, 4.37, 20.12], [-7.51, 1.46, 20.16], [-5.85, 4.37, 21.39], [-8.36, 0.0, 21.43], [-8.36, 2.92, 21.43], [-5.85, 1.46, 21.47], [-7.51, 4.37, 22.7], [-7.54, 1.46, 22.74], [-10.06, 2.94, 22.76], [-10.06, 5.8, 22.76], [-9.13, 1.46, 24.36], [-6.01, 4.37, 24.44], [-5.09, 2.88, 26.01], [-5.09, 0.04, 26.01], [-7.58, 4.37, 26.05], [-7.64, 1.46, 26.1], [-9.27, 4.37, 27.25], [-6.79, 0.02, 27.37], [-6.78, 2.9, 27.37], [-9.29, 1.45, 27.41], [-7.66, 4.37, 28.6], [-7.61, 1.46, 28.61], [-5.06, 3.0, 28.61], [-5.07, 5.78, 28.6], [-9.27, 4.25, 30.2], [-4.09, 5.81, 43.43], [-0.74, 5.8, 43.67], [-2.41, 2.89, 43.67], [-1.57, 4.34, 41.41], [-9.14, 5.8, 41.41], [-1.57, 1.43, 41.41], [-4.1, 5.8, 39.16], [-0.73, 5.8, 39.16], [-2.41, 2.89, 39.16], [-1.57, 4.34, 36.9], [-9.14, 5.81, 36.9], [-1.57, 1.43, 36.97], [-4.1, 5.7, 34.57], [-0.8, 0.07, 34.7], [-2.36, 2.79, 34.7], [-1.6, 4.35, 32.5], [-9.15, 0.11, 32.61], [-1.57, 1.44, 32.35], [-9.14, 2.89, 43.43], [-5.79, 2.89, 43.67], [-7.46, 5.81, 43.67], [-6.62, 1.43, 41.41], [-4.09, 2.89, 41.41], [-6.62, 4.34, 41.41], [-9.14, 2.89, 39.16], [-5.78, 2.89, 39.16], [-7.46, 5.8, 39.16], [-6.62, 1.43, 36.97], [-4.1, 2.88, 36.9], [-6.62, 4.34, 36.9], [-9.15, 2.99, 34.58], [-5.84, 2.79, 34.7], [-7.4, 0.07, 34.7], [-6.61, 1.41, 32.35], [-4.1, 2.75, 32.6], [-6.64, 4.33, 32.5]], "largest_force_eV_per_A": 0.023}, "notes_on_the_results": {"warnings": ["Alone, the slab of CaNb₂O₄ has states deep in its gap, as a face that isn't fully reconstructed does. Its bare levels, the dipole and the work may therefore be far from a real surface's, and so may the line-up where the crystals hardly bond.", "The Fermi level has reached r²SCAN's own valence band, whose carriers hold it back, so the barriers are less sure. The edges are read just behind the relaxed atoms."]}, "run_times": ["structure search with the learned potential PET-MAD and D3 (148 atoms): 347 s on 16 vCPUs (AMD EPYC).", "r²SCAN+rVV10 potentials and edges of a bulk crystal in our DFT code (28 atoms): 12 s on 16 vCPUs (Intel Xeon).", "HSE06 band edges of a bulk crystal in our DFT code (28 atoms): 9 s on 60 vCPUs (AMD EPYC).", "r²SCAN+rVV10 relaxation of a slab in our DFT code, 5 runs (112 to 148 atoms): 896 to 5,477 s each on 16 vCPUs (AMD EPYC, Intel Xeon).", "r²SCAN+rVV10 single point of a slab in our DFT code, 3 runs (148 atoms): 709 to 2,151 s each on 60 vCPUs (AMD EPYC, Intel Xeon).", "r²SCAN+rVV10 single point of a slab in our DFT code, 2 runs (112 atoms): 491 to 914 s each on 16 vCPUs (AMD EPYC, Intel Xeon).", "r²SCAN+rVV10 relaxation of a slab in our DFT code, 2 runs (36 atoms): 27 to 32 s each on 16 vCPUs (AMD EPYC).", "r²SCAN+rVV10 single point of a slab in our DFT code, 2 runs (36 atoms): 39 to 90 s each on 16 vCPUs (AMD EPYC)."]}